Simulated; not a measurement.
{"material": "P-42₁c Pd₄S(001) on R-3c Al₂O₃(11-23)", "family": "metals on semiconductors and insulators", "design": {"substrate": "Al2O3", "film": "Pd4S", "fit": 1}, "method": "One abrupt interface between two stoichiometric slabs in vacuum, at 0 K, with the film strained to the substrate. Indices are on the axes of each space group's standard setting. Each crystal was relaxed beforehand in r²SCAN+rVV10 in VASP. The learned potential PET-MAD ranked its faces and endings, and with D3 chose the arrangement, and but for magnetic metals and some other magnets set the film's thinning and inner displacements and each slab's far face, which DFT holds as they are. r²SCAN+rVV10 in our DFT code (PAW, 480 eV, dipole correction) relaxed up to 6 Å on each side of the interface, and the same atoms of each slab alone, for up to three pairs of endings. The values are those of the pair with the highest work of separation less the cost of its two cuts, which is the potential's less what the bare slabs gain in DFT. Band edges are those of the unstrained bulk crystals in HSE06, plus any spin–orbit shift from r²SCAN in VASP, lined up by the atoms' potentials in each slab's middle, and followed to the interface along any field there.", "check_against_measurements": {"summary": "The barriers were compared with published measurements on 249 pairs, whatever face was measured and with a pair's two barriers related by its measured gap, and were 0.45 eV off for electrons and 0.53 for holes (root mean square), with the largest misses on wide gaps. Their differences between two substrates under one metal beat predicting none, though for electrons only narrowly without the gaps of over 5 eV, but those between two metals on one substrate didn't: they were 0.44 eV off against 0.38, though 70% of those measured at 0.2 eV or more had the right sign. The works were compared with those of 62 pairs, mostly from liquid drops on ceramics or glass and then raised by 28% (the median by which the solid metals' calculated surface energies exceed their liquids' measured surface tensions), and were 0.76 J/m² too high on average, most of all on nitrides, SiC and diamond, and their differences were worse than predicting none (1.04 against 0.54 J/m²). The dipole is unchecked. Where two metals' barriers were calculated to differ by 0.65 eV or more, the measured difference was typically a third of that, so a ranking of metals is the calculation's, and may not hold in real contacts. The 25 electron barriers that were calculated at 0.6 eV or less, with 1.5 eV or more for holes, were 0.5 eV too low on average. About a fifth of the library was added after this comparison: most of its magnets, ordered alloys and semimetals, every crystal of over 24 atoms, and those with Pr, Nd or a noble gas. Eleven electron barriers with those metals, seven of them Cr's, were then 0.77 eV off, or 0.43 without Cr on BN, which was 2.2 eV too low. Three more were stopped unfinished.", "properties": {"electron barrier": {"bar": "missed, with an error in a change of substrate of 0.63 eV, against a bar of 0.40 and 1.31 for predicting no change", "least_change_taken_as_resolved": "0.65 eV"}, "hole barrier": {"bar": "missed, with an error in a change of substrate of 0.80 eV, against a bar of 0.40 and 1.71 for predicting no change", "least_change_taken_as_resolved": "0.8 eV"}}, "failed": {"a barrier's change between two metals on one substrate": "an error of 0.44 eV, against a bar of 0.40 and 0.38 for predicting no change", "work of separation": "an error in a change of 1.04 J/m², against a bar of 0.45 and 0.54 for predicting no change"}}, "known_limit": "Against measurements of liquid metals on crystals with a gap, this method's works of separation did worse than predicting no change. They are those of ideal, clean faces, and can be many times the measured ones, above all on diamond, SiC and nitrides. Our DFT code often warns that a k-mesh, which is shifted off Γ, lacks the crystal's symmetry. For 107 bulk crystals with that warning, the HSE06 gaps were within 0.1 eV of VASP's. Its effect on the slabs is untested.", "warnings": ["Nothing tests how far the two crystals would react in time, or whether this interface could be grown. Other faces, endings or oxygen contents can give very different values."], "caution": "Some of these results are doubtful; see the notes after them.", "substrate": {"formula": "Al2O3", "space_group": "R-3c", "lattice_lengths_A": [4.749, 4.749, 12.952], "face": "(11-23)", "cells_in_the_ending": 1, "outer_planes_before_relaxing": "Al, AlO₃ at 0.8 Å, AlO₃ at 1.1 Å, Al₂ at 2.0 Å (the cut goes through a plane of Al₂, and leaves it partly filled, with Al)", "on_the_relaxed_bare_face": "each element's outermost atom lies at a depth of 0.0 Å for O and 0.0 Å for Al", "hse06_gap_eV": 8.2, "r2scan_rvv10_gap_without_spin_orbit_coupling_eV": 7.18, "spin_orbit_coupling_included": false, "bare_ionisation_energy_eV": 7.59, "bare_electron_affinity_eV": -0.6}, "film": {"formula": "Pd4S", "space_group": "P-42_1c", "lattice_lengths_A": [5.136, 5.136, 5.599], "face": "(001)", "cells_in_the_ending": 1, "outer_planes_before_relaxing": "Pd₂, Pd₂ at 1.0 Å, S at 1.9 Å, Pd₂ at 2.8 Å", "on_the_relaxed_bare_face": "each element's outermost atom lies at a depth of 0.0 Å for Pd and 1.6 Å for S", "note": "The lattice lengths are the unstrained crystal's, and the bare levels the strained film's.", "bare_work_function_eV": 4.81}, "fit": "3 cells of Pd₄S(001) on 2 of Al₂O₃(11-23), with [010] along [01-1-1], in 81.1 Å² and 235 atoms; the film is strained by +4.1% and −1.6% in the plane and −1.0% along its normal", "values": {"electron_barrier_eV": 5.04, "hole_barrier_eV": 3.16, "work_of_separation_J_per_m2": 1.81, "shortest_distance_across_A": 2.15, "interface_dipole_eV": 0.38}, "standard_errors": {}, "definitions": {"electron_barrier_eV": "The substrate's conduction edge less the Fermi level.", "hole_barrier_eV": "The Fermi level less the substrate's valence edge.", "work_of_separation_J_per_m2": "The energy to part the interface into two relaxed slabs, with the film still strained.", "shortest_distance_across_A": "The shortest distance between an atom of the substrate and one of the film.", "interface_dipole_eV": "How far joining raises the film's levels against the substrate's, from where a common vacuum level puts them."}, "search": ["the learned potential PET-MAD, with D3's dispersion, relaxed 30 placings of 3 pairs of endings, and has a work of separation of 1.89 J/m² for this one", "Al₂O₃ ends, before relaxing and in one cell of its face, in Al, AlO₃ at 0.8 Å, AlO₃ at 1.1 Å, Al₂ at 2.0 Å (the cut goes through a plane of Al₂, and leaves it partly filled, with Al)", "Pd₄S ends, before relaxing and in one cell of its face, in Pd₂, Pd₂ at 1.0 Å, S at 1.9 Å, Pd₂ at 2.8 Å"], "other_endings": ["in the same DFT with Pd₄S ending in Pd₂, S at 0.9 Å, Pd₂ at 1.8 Å, Pd₂ at 2.8 Å, which ranks 0.36 J/m² behind: electron barrier 5.01 eV, hole barrier 3.19 eV, dipole +0.35 eV and work of separation 1.60 J/m², with a bare work function of 4.76 eV for Pd₄S and Pd–O nearest across (its joined cell's furthest atom, of Pd, moved 0.75 Å; less sure, for the start of a reaction or of mixing)", "in the same DFT with Pd₄S ending in S, Pd₂ at 0.9 Å, Pd₂ at 1.9 Å, S at 2.8 Å, which ranks 0.95 J/m² behind: electron barrier 5.61 eV, hole barrier 2.59 eV, dipole +0.33 eV and work of separation 0.84 J/m², with a bare work function of 5.33 eV for Pd₄S and Pd–O nearest across (its joined cell's furthest atom, of Pd, moved 0.58 Å)"], "bonding": "shortest distance across 2.15 Å (Pd–O, the film's atom first); contacts within 1.17 times their covalent radii and 0.7 Å of both atoms' shortest: Pd–O 4.9 per nm² at 2.15–2.32 Å, Pd–Al 11.1 per nm² at 2.45–2.86 Å", "structure": {"cell_A": [[5.115, 0.0, 0.0], [-0.705, 15.849, 0.0], [0.0, 0.0, 43.2]], "symbols": "Al O Al O O Al O O O Al Al O O O Al Al O O O Al Al O O O Al Al O O O Al Al O O O Al Al O O O Al Al O O O Al Al O O O Al Al O Al O O Al O O O Al Al O O O Al Al O O O Al Al O O O Al Al O O O Al Al O Al O O Al O O O Al Al O O O Al Al O O O Al Al O O O Al Al O O O Al Al O O O Al Al O O O Al Al O O O Al Al O O O Al Al O Al O O Al O O O Al Al O O O Al Al O O O Al Al O O O Al Al O O O Al S Pd Pd Pd Pd S Pd Pd Pd Pd S Pd Pd Pd Pd S Pd Pd Pd Pd S Pd Pd Pd Pd S Pd Pd Pd Pd S Pd Pd Pd Pd S Pd Pd Pd Pd S Pd Pd Pd Pd S Pd Pd Pd Pd S Pd Pd Pd Pd S Pd Pd Pd Pd S Pd Pd Pd Pd S Pd Pd Pd Pd S Pd Pd Pd Pd", "substrate_atoms": 160, "positions_from_the_learned_potential_A": [[4.42, 0.34, 6.74], [2.74, 0.62, 6.75], [2.48, 4.96, 7.09], [3.43, 3.36, 6.91], [4.1, 5.74, 6.93], [2.05, 2.3, 7.23], [1.08, 3.88, 7.02], [0.41, 1.46, 7.25], [1.6, 6.6, 7.17], [4.78, 6.99, 7.95], [4.71, 4.22, 7.93], [2.78, 4.92, 8.92], [3.49, 7.65, 9.06], [2.01, 2.16, 9.08], [0.25, 1.39, 9.11], [2.02, 6.52, 9.3], [3.9, 0.23, 9.18], [0.28, 5.72, 9.22], [4.57, 3.01, 9.39], [2.79, 3.53, 10.06], [2.47, 0.74, 10.29], [0.64, 1.24, 10.96], [1.32, 4.02, 11.11], [2.0, 6.44, 11.11], [0.21, 5.63, 11.12], [-0.12, 2.88, 11.35], [3.88, 4.5, 11.35], [3.21, 2.07, 11.35], [4.56, 7.27, 11.52], [2.77, 7.77, 12.16], [2.44, 5.01, 12.39], [0.65, 5.51, 13.03], [4.23, 0.36, 13.2], [4.91, 2.79, 13.2], [3.12, 1.98, 13.2], [-0.12, 7.15, 13.43], [1.68, 0.84, 13.43], [3.21, 6.34, 13.43], [2.35, 3.61, 13.6], [0.56, 4.11, 14.24], [0.23, 1.36, 14.47], [3.56, 1.86, 15.11], [4.23, 4.63, 15.28], [-0.21, 7.06, 15.28], [3.12, 6.25, 15.28], [2.79, 3.49, 15.51], [1.68, 5.11, 15.51], [1.0, 2.68, 15.51], [2.35, 7.88, 15.68], [3.47, 0.46, 16.32], [0.23, 5.63, 16.55], [3.56, 6.12, 17.19], [0.91, 2.59, 17.36], [2.03, 0.97, 17.36], [2.7, 3.4, 17.36], [2.8, 7.77, 17.62], [4.59, 1.45, 17.59], [1.01, 6.95, 17.57], [0.16, 4.23, 17.75], [3.47, 4.72, 18.4], [3.13, 1.95, 18.65], [1.36, 2.46, 19.31], [2.04, 5.26, 19.44], [2.7, 7.7, 19.47], [0.94, 6.85, 19.4], [0.59, 4.11, 19.63], [4.6, 5.74, 19.63], [3.92, 3.29, 19.64], [3.09, 0.56, 19.83], [1.22, 1.15, 20.69], [3.22, 6.3, 20.72], [1.37, 6.72, 21.41], [4.86, 1.55, 21.63], [0.43, 4.05, 21.44], [3.92, 3.16, 21.47], [3.44, 0.44, 21.7], [2.49, 2.08, 21.86], [3.95, 7.59, 21.74], [3.1, 4.83, 21.9], [1.37, 5.2, 22.36], [1.51, 8.26, 6.74], [-0.17, 8.54, 6.75], [-0.43, 12.88, 7.09], [0.52, 11.28, 6.91], [1.19, 13.66, 6.93], [4.25, 10.22, 7.23], [3.28, 11.81, 7.02], [2.61, 9.39, 7.25], [3.8, 14.53, 7.17], [1.87, 14.92, 7.95], [1.8, 12.15, 7.93], [-0.13, 12.84, 8.92], [0.58, 15.57, 9.06], [4.21, 10.09, 9.08], [2.46, 9.31, 9.11], [4.23, 14.44, 9.3], [0.99, 8.16, 9.18], [2.49, 13.64, 9.22], [1.66, 10.93, 9.39], [-0.12, 11.45, 10.06], [4.67, 8.66, 10.29], [2.84, 9.16, 10.96], [3.53, 11.94, 11.11], [4.2, 14.37, 11.11], [2.41, 13.56, 11.12], [2.09, 10.8, 11.35], [0.97, 12.42, 11.35], [0.3, 9.99, 11.35], [1.65, 15.19, 11.52], [-0.14, 15.69, 12.16], [-0.47, 12.94, 12.39], [2.85, 13.44, 13.03], [1.32, 8.29, 13.2], [2.0, 10.71, 13.2], [0.21, 9.9, 13.2], [2.09, 15.07, 13.43], [3.88, 8.77, 13.43], [0.3, 14.26, 13.43], [4.56, 11.54, 13.6], [2.77, 12.04, 14.24], [2.44, 9.28, 14.47], [0.65, 9.78, 15.11], [1.32, 12.55, 15.28], [2.0, 14.98, 15.28], [0.21, 14.17, 15.28], [-0.12, 11.42, 15.51], [3.88, 13.03, 15.51], [3.21, 10.61, 15.51], [-0.56, 15.81, 15.68], [0.56, 8.38, 16.32], [2.44, 13.55, 16.55], [0.65, 14.05, 17.19], [3.12, 10.52, 17.36], [4.23, 8.9, 17.36], [-0.21, 11.33, 17.36], [-0.11, 15.7, 17.63], [1.67, 9.38, 17.58], [3.22, 14.87, 17.58], [2.36, 12.15, 17.75], [0.55, 12.65, 18.41], [0.22, 9.88, 18.64], [3.55, 10.38, 19.3], [4.23, 13.18, 19.46], [-0.22, 15.61, 19.49], [3.14, 14.79, 19.41], [2.79, 12.03, 19.64], [1.69, 13.67, 19.65], [1.0, 11.21, 19.64], [0.17, 8.47, 19.8], [3.4, 9.08, 20.64], [0.32, 14.23, 20.75], [3.62, 14.62, 21.51], [1.93, 9.44, 21.64], [2.63, 11.92, 21.45], [1.0, 11.08, 21.47], [0.49, 8.33, 21.63], [4.67, 9.99, 21.78], [1.08, 15.51, 21.76], [0.22, 12.72, 21.9], [3.62, 12.99, 22.38], [0.58, 3.7, 36.46], [1.65, 5.57, 35.66], [4.62, 1.83, 35.66], [4.23, 4.52, 34.86], [2.04, 2.87, 34.86], [3.02, 6.34, 33.82], [-0.09, 2.34, 32.99], [1.25, 5.05, 32.99], [2.44, 2.48, 32.0], [3.84, 4.93, 32.0], [0.58, 3.7, 31.13], [1.7, 5.57, 30.26], [4.58, 1.84, 30.25], [4.29, 4.49, 29.24], [2.0, 2.91, 29.24], [3.03, 6.35, 28.37], [4.98, 2.38, 27.47], [1.27, 5.06, 27.52], [2.42, 2.49, 26.47], [3.84, 5.04, 26.51], [0.5, 3.64, 25.5], [1.67, 5.58, 24.74], [4.36, 1.8, 24.65], [4.2, 4.53, 23.88], [1.76, 2.83, 23.78], [0.11, 14.26, 36.46], [1.88, 0.29, 35.66], [4.15, 12.39, 35.66], [3.76, 15.09, 34.86], [1.57, 13.44, 34.86], [3.26, 1.06, 33.82], [-0.56, 12.91, 32.99], [0.78, 15.62, 32.99], [1.97, 13.04, 32.0], [3.37, 15.49, 32.0], [0.11, 14.27, 31.13], [1.93, 0.28, 30.26], [4.11, 12.4, 30.25], [3.82, 15.06, 29.24], [1.53, 13.48, 29.24], [3.27, 1.09, 28.4], [4.52, 12.88, 27.53], [0.77, 15.72, 27.53], [1.95, 13.1, 26.5], [3.32, 15.6, 26.54], [0.09, 14.31, 25.7], [1.77, 0.31, 24.74], [3.97, 12.4, 24.79], [3.55, 15.02, 23.99], [1.29, 13.41, 23.86], [0.35, 8.98, 36.46], [1.41, 10.86, 35.66], [4.39, 7.11, 35.66], [4.0, 9.81, 34.86], [1.8, 8.15, 34.86], [2.79, 11.63, 33.82], [-0.32, 7.63, 32.99], [1.02, 10.34, 32.99], [2.21, 7.76, 32.0], [3.6, 10.21, 32.0], [0.34, 8.98, 31.13], [1.46, 10.85, 30.26], [4.35, 7.12, 30.25], [4.05, 9.78, 29.24], [1.76, 8.19, 29.24], [2.78, 11.61, 28.39], [-0.3, 7.61, 27.49], [1.06, 10.36, 27.5], [2.27, 7.67, 26.48], [3.63, 10.19, 26.49], [0.45, 9.0, 25.54], [1.56, 10.91, 24.77], [4.48, 7.16, 24.65], [4.19, 9.9, 23.9], [1.97, 8.27, 23.87]], "relaxed_positions_A": [[4.42, 0.34, 6.74], [2.74, 0.62, 6.75], [2.48, 4.96, 7.09], [3.43, 3.36, 6.91], [4.1, 5.74, 6.93], [2.05, 2.3, 7.23], [1.08, 3.88, 7.02], [0.41, 1.46, 7.25], [1.6, 6.6, 7.17], [4.78, 6.99, 7.95], [4.71, 4.22, 7.93], [2.78, 4.92, 8.92], [3.49, 7.65, 9.06], [2.01, 2.16, 9.08], [0.25, 1.39, 9.11], [2.02, 6.52, 9.3], [3.9, 0.23, 9.18], [0.28, 5.72, 9.22], [4.57, 3.01, 9.39], [2.79, 3.53, 10.06], [2.47, 0.74, 10.29], [0.64, 1.24, 10.96], [1.32, 4.02, 11.11], [2.0, 6.44, 11.11], [0.21, 5.63, 11.12], [-0.12, 2.88, 11.35], [3.88, 4.5, 11.35], [3.21, 2.07, 11.35], [4.56, 7.27, 11.52], [2.77, 7.77, 12.16], [2.44, 5.01, 12.39], [0.65, 5.51, 13.03], [4.23, 0.36, 13.2], [4.91, 2.79, 13.2], [3.12, 1.98, 13.2], [-0.12, 7.15, 13.43], [1.68, 0.84, 13.43], [3.21, 6.34, 13.43], [2.35, 3.61, 13.6], [0.56, 4.11, 14.24], [0.23, 1.36, 14.47], [3.56, 1.86, 15.11], [4.23, 4.63, 15.28], [-0.21, 7.06, 15.28], [3.12, 6.25, 15.28], [2.79, 3.49, 15.51], [1.68, 5.11, 15.51], [1.0, 2.68, 15.51], [2.35, 7.88, 15.68], [3.47, 0.46, 16.32], [0.23, 5.63, 16.55], [3.56, 6.12, 17.19], [0.91, 2.59, 17.36], [2.03, 0.97, 17.36], [2.7, 3.4, 17.36], [2.8, 7.77, 17.61], [4.59, 1.45, 17.6], [1.01, 6.95, 17.58], [0.16, 4.23, 17.75], [3.47, 4.73, 18.4], [3.13, 1.95, 18.64], [1.36, 2.46, 19.32], [2.04, 5.25, 19.45], [2.7, 7.69, 19.47], [0.95, 6.85, 19.4], [0.6, 4.11, 19.63], [4.61, 5.74, 19.64], [3.92, 3.28, 19.64], [3.08, 0.56, 19.84], [1.22, 1.15, 20.68], [3.23, 6.3, 20.72], [1.38, 6.71, 21.42], [4.86, 1.54, 21.62], [0.44, 4.04, 21.45], [3.93, 3.15, 21.46], [3.44, 0.43, 21.68], [2.49, 2.08, 21.87], [3.96, 7.58, 21.75], [3.11, 4.82, 21.91], [1.39, 5.18, 22.35], [1.51, 8.26, 6.74], [-0.17, 8.54, 6.75], [-0.43, 12.88, 7.09], [0.52, 11.28, 6.91], [1.19, 13.66, 6.93], [4.25, 10.22, 7.23], [3.28, 11.81, 7.02], [2.61, 9.39, 7.25], [3.8, 14.53, 7.17], [1.87, 14.92, 7.95], [1.8, 12.15, 7.93], [-0.13, 12.84, 8.92], [0.58, 15.57, 9.06], [4.21, 10.09, 9.08], [2.46, 9.31, 9.11], [4.23, 14.44, 9.3], [0.99, 8.16, 9.18], [2.49, 13.64, 9.22], [1.66, 10.93, 9.39], [-0.12, 11.45, 10.06], [4.67, 8.66, 10.29], [2.84, 9.16, 10.96], [3.53, 11.94, 11.11], [4.2, 14.37, 11.11], [2.41, 13.56, 11.12], [2.09, 10.8, 11.35], [0.97, 12.42, 11.35], [0.3, 9.99, 11.35], [1.65, 15.19, 11.52], [-0.14, 15.69, 12.16], [-0.47, 12.94, 12.39], [2.85, 13.44, 13.03], [1.32, 8.29, 13.2], [2.0, 10.71, 13.2], [0.21, 9.9, 13.2], [2.09, 15.07, 13.43], [3.88, 8.77, 13.43], [0.3, 14.26, 13.43], [4.56, 11.54, 13.6], [2.77, 12.04, 14.24], [2.44, 9.28, 14.47], [0.65, 9.78, 15.11], [1.32, 12.55, 15.28], [2.0, 14.98, 15.28], [0.21, 14.17, 15.28], [-0.12, 11.42, 15.51], [3.88, 13.03, 15.51], [3.21, 10.61, 15.51], [-0.56, 15.81, 15.68], [0.56, 8.38, 16.32], [2.44, 13.55, 16.55], [0.65, 14.05, 17.19], [3.12, 10.52, 17.36], [4.23, 8.9, 17.36], [-0.21, 11.33, 17.36], [-0.11, 15.7, 17.62], [1.68, 9.38, 17.59], [3.22, 14.87, 17.59], [2.36, 12.15, 17.76], [0.56, 12.65, 18.41], [0.22, 9.88, 18.63], [3.56, 10.38, 19.31], [4.24, 13.18, 19.47], [-0.22, 15.61, 19.49], [3.14, 14.79, 19.41], [2.79, 12.03, 19.64], [1.7, 13.66, 19.66], [1.0, 11.2, 19.65], [0.17, 8.47, 19.81], [3.41, 9.06, 20.64], [0.32, 14.23, 20.75], [3.62, 14.63, 21.52], [1.94, 9.43, 21.66], [2.64, 11.92, 21.46], [1.01, 11.08, 21.48], [0.5, 8.33, 21.63], [4.68, 9.98, 21.8], [1.08, 15.5, 21.76], [0.22, 12.72, 21.91], [3.62, 12.99, 22.39], [0.56, 3.71, 36.47], [1.62, 5.59, 35.68], [4.6, 1.84, 35.67], [4.21, 4.54, 34.88], [2.01, 2.89, 34.87], [3.0, 6.36, 33.84], [-0.11, 2.36, 33.0], [1.23, 5.07, 33.01], [2.42, 2.49, 32.01], [3.81, 4.94, 32.02], [0.55, 3.72, 31.14], [1.67, 5.58, 30.27], [4.56, 1.85, 30.27], [4.26, 4.51, 29.26], [1.97, 2.93, 29.26], [3.0, 6.37, 28.37], [4.96, 2.42, 27.48], [1.24, 5.06, 27.52], [2.4, 2.49, 26.49], [3.79, 5.06, 26.52], [0.49, 3.67, 25.51], [1.63, 5.6, 24.75], [4.36, 1.83, 24.67], [4.18, 4.53, 23.89], [1.74, 2.84, 23.78], [0.09, 14.28, 36.47], [1.86, 0.31, 35.68], [4.13, 12.41, 35.67], [3.74, 15.1, 34.88], [1.54, 13.45, 34.87], [3.23, 1.08, 33.84], [-0.58, 12.93, 33.0], [0.76, 15.64, 33.01], [1.95, 13.06, 32.01], [3.34, 15.51, 32.02], [0.08, 14.28, 31.14], [1.91, 0.3, 30.27], [4.09, 12.42, 30.27], [3.79, 15.07, 29.26], [1.5, 13.49, 29.26], [3.25, 1.11, 28.4], [4.5, 12.92, 27.54], [0.73, 15.72, 27.54], [1.92, 13.11, 26.52], [3.28, 15.62, 26.56], [0.08, 14.33, 25.71], [1.81, 0.3, 24.72], [3.95, 12.43, 24.81], [3.63, 15.04, 24.0], [1.31, 13.43, 23.84], [0.32, 9.0, 36.47], [1.39, 10.87, 35.68], [4.36, 7.13, 35.67], [3.97, 9.82, 34.88], [1.78, 8.17, 34.87], [2.76, 11.64, 33.84], [-0.35, 7.64, 33.0], [0.99, 10.35, 33.01], [2.18, 7.77, 32.01], [3.58, 10.23, 32.02], [0.32, 9.0, 31.14], [1.44, 10.86, 30.27], [4.32, 7.13, 30.27], [4.03, 9.79, 29.26], [1.74, 8.21, 29.26], [2.77, 11.62, 28.39], [-0.31, 7.63, 27.49], [1.04, 10.34, 27.52], [2.25, 7.71, 26.48], [3.63, 10.2, 26.5], [0.44, 9.0, 25.56], [1.55, 10.92, 24.8], [4.43, 7.19, 24.65], [4.21, 9.92, 23.9], [1.95, 8.33, 23.87]], "largest_force_eV_per_A": 0.057}, "notes_on_the_results": {"warnings": ["Al₂O₃'s bare levels, and so the dipole, are those of its partly filled plane, and may be far from a real surface's. So may the line-up, where the crystals hardly bond."]}, "run_times": ["structure search with the learned potential PET-MAD and D3 (235 atoms): 864 s on 16 vCPUs (AMD EPYC).", "r²SCAN+rVV10 potentials and edges of a bulk crystal in our DFT code (10 atoms): 8 s on 16 vCPUs (AMD EPYC).", "HSE06 band edges of a bulk crystal in our DFT code (10 atoms): 20 s on 16 vCPUs (Intel Xeon).", "r²SCAN+rVV10 relaxation of a slab in our DFT code, 7 runs (75 to 235 atoms): 137 to 2,318 s each on 16 vCPUs (AMD EPYC).", "r²SCAN+rVV10 single point of a slab in our DFT code, 7 runs (75 to 235 atoms): 82 to 694 s each on 16 vCPUs (AMD EPYC, Intel Xeon)."]}